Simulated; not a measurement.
{"property": "how strain changes a point defect's energies", "host": "monoclinic HfO2", "formula": "HfO2", "defect": "Mg on a site of Hf paired with an interstitial Cu", "symbol": "Mg_Hf–Cu_i", "method": "Plane-wave PAW DFT, in a supercell of 144 sites with one k-point away from Γ, Gaussian smearing of 0.01 eV and no symmetry, at 0 K and without vibrations, dispersion or spin–orbit coupling. Each charge starts from its own lowest site, structure and spin, which a search of many sites, rebonded shapes and random moves had found in r²SCAN and HSE06, without strain and with an older build. HSE06 relaxed the atoms to 0.005 eV/Å without strain, and to 0.01 at each strain of the series. DD-r²SCAN and r²SCAN each moved the atoms again, without strain. Each method has its own lattice and elastic constants, and its cutoff's middle is 510 eV in HSE06, 570 eV in DD-r²SCAN and 570 eV in r²SCAN. DD-r²SCAN is a dielectric-dependent global hybrid on r²SCAN, whose 22.0% of exact exchange is the inverse of r²SCAN's optical permittivity. Each relaxed cell was searched for lower electronic states, with an open shell's net spin held. A strained one starts from the unstrained structure and magnetic order, so another form may come lower under strain. Dipoles come from the stress less the perfect supercell's, averaged over the defect's own symmetry. Charged formation energies have Kumagai and Oba's correction, with r²SCAN's static permittivity and its slope in the strain. Their dipoles take the band edge's own slope, in place of the program's estimated offset.", "known_error": "Against measurements, and as a share of their mean size, HSE06 missed the volumes of 12 dopants in Si, Ge, GaAs and diamond by 20% on average, the pressure shifts of 16 levels in Si, Ge, GaAs and InP by 19%, and the traceless dipoles of 6 defects in Si and diamond by 26%, with every clear sign right. Most of those levels' shifts are largely the band's own. No other host was checked, and so no oxide or nitride.", "definitions": "Strain and stress are positive in tension. The conventional cell's a lies along x and its b in the plane of x and y, and tensors are listed as xx, yy, zz, yz, xz and xy. The elastic dipole is minus the formation energy's slope in the strain, with the atoms' chemical potentials fixed. The relaxation volume is that energy's slope in the pressure, where 1 Å³ is 6.24 meV/GPa. It's the crystal's change of volume at a fixed number of sites. An atom's listed neighbours are only its nearest, and may leave out bonds that are over about a tenth longer. A charged defect's values depend on where its electrons go, and have the Fermi level tied to the valence band's top unless they name the conduction band. Where a strain splits either edge, dipoles and slopes take its mean, while the series takes the highest valence state and the lowest conduction one. Under biaxial strain the crystal is a film on the named plane with a free face, and under uniaxial stress a bar along the named direction with free sides, both by linear elasticity. The values hold only for the printed form and its copies under the host's symmetry. Any form on an unlike site or along an unlike bond wasn't strained, though it can lie close in energy and have slopes of the other sign.", "notes": ["By the search it can also take the charge -3 and +2, at which it wasn't strained.", "All the methods share a supercell and k-point that needn't have the host's symmetry. Where an unpaired electron has nearly equal orbitals to choose from, that can pick one or turn the dipole."], "host_crystal": {"space_group": "P2_1/c", "a_b_c_Å": {"HSE06": [5.127, 5.174, 5.302], "DD-r²SCAN": [5.102, 5.164, 5.274], "r²SCAN": [5.113, 5.182, 5.295]}, "β_in_HSE06_degrees": 99.6, "volume_per_atom_Å3": {"HSE06": 11.56, "DD-r²SCAN": 11.42, "r²SCAN": 11.53}, "bulk_modulus_GPa": {"HSE06": 209, "DD-r²SCAN": 202, "r²SCAN": 195}, "elastic_constants_in_HSE06_GPa": {"C11": 358, "C12": 180, "C13": 107, "C15": 45, "C22": 421, "C23": 174, "C25": -9, "C33": 305, "C35": 2, "C44": 97, "C46": -11, "C55": 101, "C66": 141}, "band_gap_eV": {"HSE06": 5.72, "DD-r²SCAN": 6.59, "r²SCAN": 4.59}, "gap_under_pressure_meV_per_GPa": {"HSE06": 0.4, "DD-r²SCAN": 7.8, "r²SCAN": 5.4}, "dipole_to_add_per_unit_charge_for_the_conduction_band_in_HSE06_eV": [0.9, 1.7, -2.1, 0.0, -2.7, 0.0]}, "states": [{"charge": 1, "net_spin_μB": 0, "structure_in_HSE06": {"point_group_within_0.1_Å": "1", "in_words": "One Mg has 6 O at 2.02 to 2.28 Å and 1 Cu at 2.52 Å, and lies 0.38 Å from a site of Hf, which in the perfect crystal has 7 neighbours at a mean 2.15 Å. One Cu lies between the sites, with 4 O at 1.79 to 1.83 Å and 1 Mg at 2.52 Å.", "nearest_atoms_Å": ["Mg 0.87 0.07 -0.89", "Cu -0.88 -0.09 0.91", "O -1.04 -0.88 -0.70", "O -0.50 1.50 0.17", "O -0.95 0.70 2.56", "O -1.43 -1.64 1.70", "O 1.84 -1.44 -1.81", "O 2.33 1.28 -1.60", "O -0.07 0.80 -2.54", "O 1.34 -1.31 0.86"]}, "Bader_charges_and_volumes_in_HSE06": "Mg +1.76 e and 4.6 Å³; Cu +1.26 e and 8.2 Å³; the perfect host's Hf +2.77 e and 9.8 Å³; the perfect host's O -1.39 e and 12.5 Å³", "elastic_dipole_eV": {"HSE06": [6.4, 3.7, 4.2, 0.0, -2.4, 3.1], "DD-r²SCAN": [5.8, 3.2, 3.7, 0.1, -2.6, 3.5], "r²SCAN": [6.6, 3.4, 4.0, 0.2, -2.3, 3.1]}, "relaxation_volume_Å3": {"HSE06": 4.2, "DD-r²SCAN": 4.1, "r²SCAN": 4.6}, "relaxation_volume_with_the_Fermi_level_at_the_conduction_band_Å3": {"HSE06": 4.2, "DD-r²SCAN": 5.4, "r²SCAN": 5.5}, "slopes_of_the_formation_energy": {"meV_per_%_of_biaxial_strain": {"(0 0 1)": {"HSE06": -71, "DD-r²SCAN": -62, "r²SCAN": -70}}, "meV_per_%_of_strain_under_uniaxial_stress": {"[1 0 0]": {"HSE06": -56, "DD-r²SCAN": -56, "r²SCAN": -61}}}}, {"charge": 0, "net_spin_μB": 1, "structure_in_HSE06": {"point_group_within_0.04_Å": "1", "in_words": "One Cu lies between the sites, with 4 O at 1.89 to 1.96 Å, 1 Mg at 2.46 Å and 1 Hf at 2.66 Å. One Mg has 6 O at 2.01 to 2.32 Å and 1 Cu at 2.46 Å, and lies 0.39 Å from a site of Hf, which in the perfect crystal has 7 neighbours at a mean 2.15 Å. The largest moments, in μB, are 0.67 on Cu.", "nearest_atoms_Å": ["Cu -0.82 0.10 0.93", "Mg 0.80 -0.12 -0.91", "O -0.98 -0.75 2.68", "O -1.08 0.90 -0.79", "O -0.50 -1.61 0.17", "O -1.50 1.70 1.76", "O -0.10 -0.83 -2.56", "O 1.80 1.41 -1.80", "O 2.30 -1.31 -1.60", "O 1.30 1.27 0.88", "Hf -2.88 0.27 2.60"]}, "Bader_charges_and_volumes_in_HSE06": "Cu +1.11 e and 8.9 Å³; Mg +1.76 e and 4.6 Å³", "elastic_dipole_eV": {"HSE06": [6.6, 3.8, 3.8, -0.1, -2.9, -3.2], "DD-r²SCAN": [6.5, 3.2, 4.5, -0.2, -3.2, -3.6], "r²SCAN": [7.1, 3.1, 4.3, -0.2, -2.8, -3.0]}, "relaxation_volume_Å3": {"HSE06": 4.2, "DD-r²SCAN": 4.8, "r²SCAN": 5.0}, "slopes_of_the_formation_energy": {"meV_per_%_of_biaxial_strain": {"(0 0 1)": {"HSE06": -79, "DD-r²SCAN": -64, "r²SCAN": -70}}, "meV_per_%_of_strain_under_uniaxial_stress": {"[1 0 0]": {"HSE06": -61, "DD-r²SCAN": -65, "r²SCAN": -69}}}}, {"charge": -1, "net_spin_μB": 0, "structure_in_HSE06": {"point_group_within_0.1_Å": "1", "in_words": "One Cu lies between the sites, with 5 O at 2.04 to 2.17 Å, 1 Mg at 2.40 Å and 3 Hf at 2.71 to 2.89 Å. One Mg has 5 O at 1.98 to 2.22 Å and 1 Cu at 2.40 Å, and lies 0.38 Å from a site of Hf, which in the perfect crystal has 7 neighbours at a mean 2.15 Å.", "nearest_atoms_Å": ["Cu -0.61 0.21 1.03", "Mg 0.59 -0.19 -1.01", "O -0.24 -0.90 -2.66", "O -1.69 1.78 1.77", "O 2.15 -1.36 -1.67", "O 1.19 1.24 0.83", "O -1.14 -0.89 2.74", "O 1.67 1.36 -1.87", "O -1.21 0.91 -0.94", "O -0.61 -1.69 0.11", "Hf -2.90 0.21 2.47", "Hf 0.12 2.83 2.01", "Hf 0.14 -2.38 1.96"]}, "Bader_charges_and_volumes_in_HSE06": "Cu +0.64 e and 10.2 Å³; Mg +1.75 e and 4.7 Å³", "elastic_dipole_eV": {"HSE06": [8.6, 3.7, 5.5, 1.0, -1.5, -2.1], "DD-r²SCAN": [8.8, 3.3, 6.4, 1.0, -1.8, -2.3], "r²SCAN": [8.6, 3.1, 5.8, 1.1, -1.6, -2.3]}, "relaxation_volume_Å3": {"HSE06": 5.2, "DD-r²SCAN": 6.1, "r²SCAN": 5.9}, "relaxation_volume_with_the_Fermi_level_at_the_conduction_band_Å3": {"HSE06": 5.1, "DD-r²SCAN": 4.9, "r²SCAN": 5.1}, "slopes_of_the_formation_energy": {"meV_per_%_of_biaxial_strain": {"(0 0 1)": {"HSE06": -77, "DD-r²SCAN": -66, "r²SCAN": -67}}, "meV_per_%_of_strain_under_uniaxial_stress": {"[1 0 0]": {"HSE06": -71, "DD-r²SCAN": -80, "r²SCAN": -77}}}}], "levels": [{"transition": "(+1/0)", "above_the_valence_band_eV": {"HSE06": 1.13, "DD-r²SCAN": 1.44, "r²SCAN": 0.82}, "growth_of_its_distance_from_the_valence_band_meV_per_GPa": {"HSE06": 0, "DD-r²SCAN": 4, "r²SCAN": 2}, "growth_of_its_distance_from_the_conduction_band_meV_per_GPa": {"HSE06": 0, "DD-r²SCAN": 4, "r²SCAN": 3}}, {"transition": "(0/-1)", "above_the_valence_band_eV": {"HSE06": 3.18, "DD-r²SCAN": 3.81, "r²SCAN": 2.44}, "growth_of_its_distance_from_the_valence_band_meV_per_GPa": {"HSE06": 6, "DD-r²SCAN": 8, "r²SCAN": 6}, "growth_of_its_distance_from_the_conduction_band_meV_per_GPa": {"HSE06": -6, "DD-r²SCAN": 0, "r²SCAN": -1}}], "agreement_of_the_methods": "Each of the defect's volumes and slopes has 3 methods. Of the 14 that aren't close to zero, they agree on every sign, and their range is a median 15% of the largest size. They agree on the order of the charges' volumes.", "series_in_HSE06": {"hydrostatic_pressure": {"volume_change_%": [-1.5, 0.0, 1.5], "pressure_GPa": [3.05, 0.0, -3.16], "band_gap_eV": [5.732, 5.718, 5.723], "charge_+1": {"change_in_formation_energy_meV": [77, 0, -88], "the_same_at_the_conduction_band_meV": [91, 0, -84], "mean_distance_from_Mg_to_its_5_nearest_O_Å": [2.083, 2.092, 2.103], "mean_distance_from_Cu_to_its_4_nearest_O_Å": [1.811, 1.814, 1.817]}, "charge_0": {"change_in_formation_energy_meV": [86, 0, -82], "mean_distance_from_Cu_to_its_4_nearest_O_Å": [1.919, 1.922, 1.926], "mean_distance_from_Mg_to_its_4_nearest_O_Å": [2.048, 2.055, 2.061]}, "charge_-1": {"change_in_formation_energy_meV": [108, 0, -99], "mean_distance_from_Cu_to_its_5_nearest_O_Å": [2.094, 2.102, 2.113], "mean_distance_from_Mg_to_its_5_nearest_O_Å": [2.077, 2.088, 2.101]}, "(+1/0)_above_the_valence_band_eV": [1.137, 1.129, 1.135], "(0/-1)_above_the_valence_band_eV": [3.204, 3.181, 3.164]}, "biaxial_strain_on_(0 0 1)": {"strain_%": [-2.0, -1.0, 0.0, 1.0, 2.0], "stress_GPa": [-8.91, -4.41, 0.0, 4.24, 8.28], "volume_change_per_unit_strain": 1.08, "band_gap_eV": [5.882, 5.782, 5.718, 5.67, 5.63], "rise_of_the_valence_top_beyond_its_mean_slope_meV": [-37, -8, 0, -7, -28], "charge_+1": {"change_in_formation_energy_meV": [104, 60, 0, -78, -174], "the_same_at_the_conduction_band_meV": [267, 124, 0, -127, -262], "mean_distance_from_Mg_to_its_5_nearest_O_Å": [2.049, 2.071, 2.092, 2.114, 2.136], "mean_distance_from_Cu_to_its_4_nearest_O_Å": [1.814, 1.814, 1.814, 1.814, 1.814]}, "charge_0": {"change_in_formation_energy_meV": [159, 78, 0, -82, -172], "mean_distance_from_Cu_to_its_4_nearest_O_Å": [1.927, 1.925, 1.922, 1.92, 1.919], "mean_distance_from_Mg_to_its_4_nearest_O_Å": [2.02, 2.037, 2.055, 2.072, 2.088]}, "charge_-1": {"change_in_formation_energy_meV": [169, 78, 0, -78, -162], "mean_distance_from_Cu_to_its_5_nearest_O_Å": [2.095, 2.097, 2.102, 2.11, 2.12], "mean_distance_from_Mg_to_its_5_nearest_O_Å": [2.049, 2.068, 2.088, 2.11, 2.134]}, "(+1/0)_above_the_valence_band_eV": [1.184, 1.146, 1.129, 1.125, 1.13], "(0/-1)_above_the_valence_band_eV": [3.191, 3.181, 3.181, 3.185, 3.191]}, "uniaxial_stress_along_[1 0 0]": {"strain_%": [-1.0, 0.0, 1.0], "stress_GPa": [-2.48, 0.0, 2.59], "volume_change_per_unit_strain": 0.49, "band_gap_eV": [5.737, 5.718, 5.7], "charge_+1": {"change_in_formation_energy_meV": [54, 0, -57], "the_same_at_the_conduction_band_meV": [73, 0, -76], "mean_distance_from_Mg_to_its_5_nearest_O_Å": [2.083, 2.092, 2.102], "mean_distance_from_Cu_to_its_4_nearest_O_Å": [1.816, 1.814, 1.812]}, "charge_0": {"change_in_formation_energy_meV": [61, 0, -61], "mean_distance_from_Cu_to_its_4_nearest_O_Å": [1.926, 1.922, 1.919], "mean_distance_from_Mg_to_its_4_nearest_O_Å": [2.047, 2.055, 2.063]}, "charge_-1": {"change_in_formation_energy_meV": [73, 0, -71], "mean_distance_from_Cu_to_its_5_nearest_O_Å": [2.101, 2.102, 2.104], "mean_distance_from_Mg_to_its_5_nearest_O_Å": [2.08, 2.088, 2.097]}, "(+1/0)_above_the_valence_band_eV": [1.135, 1.129, 1.125], "(0/-1)_above_the_valence_band_eV": [3.193, 3.181, 3.171]}}, "run_times": ["HSE06 relaxation and search for lower states of the perfect supercell, in the DFT code (144 atoms): 42 s on one H200.", "HSE06 relaxation and search for lower states, in the DFT code, 3 runs (145 atoms): 40 to 49 s each on one H100.", "HSE06 relaxations and searches for lower states under strain of the perfect supercell, in the DFT code, 2 runs (144 atoms): 76 to 92 s each on one H200.", "HSE06 relaxations and searches for lower states under strain of the perfect supercell, in the DFT code (144 atoms): 138 s on one H100.", "HSE06 relaxations and searches for lower states under strain, in the DFT code, 3 runs (145 atoms): 310 to 346 s each on one H100.", "DD-r²SCAN relaxation and search for lower states of the perfect supercell, in the DFT code (144 atoms): 56 s on one H200.", "DD-r²SCAN relaxation and search for lower states, in the DFT code, 3 runs (145 atoms): 55 to 93 s each on one H100.", "r²SCAN relaxation and search for lower states of the perfect supercell, in the DFT code (144 atoms): 178 s on 16 vCPUs (AMD EPYC).", "r²SCAN relaxation and search for lower states, in the DFT code, 3 runs (145 atoms): 165 to 350 s each on 16 vCPUs (AMD EPYC, Intel Xeon)."]}